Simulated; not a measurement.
{"material": "F-43m BeS(110) on Pca2₁ ZrO₂(100)", "family": "junctions of semiconductors and insulators", "design": {"substrate": "ZrO2 Pca2_1", "film": "BeS", "fit": 1}, "method": "One abrupt interface between two stoichiometric slabs in vacuum, at 0 K, with the film strained to the substrate. Indices are on the axes of each space group's standard setting. Each crystal was relaxed beforehand in r²SCAN+rVV10 in VASP. The learned potential PET-MAD ranked its faces and endings, and with D3 chose the arrangement, and but for magnetic metals and some other magnets set the film's thinning and inner displacements and each slab's far face, which DFT holds as they are. r²SCAN+rVV10 in our DFT code (PAW, 480 eV, dipole correction) relaxed up to 6 Å on each side of the interface, and the same atoms of each slab alone, for up to three pairs of endings. The values are those of the pair with the highest work of separation less the cost of its two cuts, which is the potential's less what the bare slabs gain in DFT. Band edges are those of the unstrained bulk crystals in HSE06, plus any spin–orbit shift from r²SCAN in VASP, lined up by the atoms' potentials in each slab's middle, and followed to the interface along any field there.", "check_against_measurements": {"summary": "The valence offsets were compared with published measurements on 103 pairs, whatever face was measured, and the conduction offsets on 40, many of them derived from measured gaps. They were 0.91 and 0.93 eV off (root mean square). Half of the valence offsets were within 0.38 eV, but 19 missed by over 1 eV, and the worst by 3.9 eV. Sorted afterwards, those with a face that is said to be made neutral by a partly filled plane, or with a warning of a field, did no better than predicting no change, and those with a gap of over 6 eV were about 1.2 eV off. The work and the dipole are unchecked. About a fifth of the library was added after this comparison: most of its magnets, ordered alloys and semimetals, every crystal of over 24 atoms, and those with Pr, Nd or a noble gas.", "properties": {"valence offset": {"bar": "missed, with a mean error in a change of 0.92 eV, against a bar of 0.35 and 1.76 for predicting no change", "least_change_taken_as_resolved": "0.95 eV"}, "conduction offset": {"bar": "missed, with a mean error in a change of 0.70 eV, against a bar of 0.35 and 1.42 for predicting no change", "least_change_taken_as_resolved": "0.95 eV"}}}, "known_limit": "Our DFT code often warns that a k-mesh, which is shifted off Γ, lacks the crystal's symmetry. For 107 bulk crystals with that warning, the HSE06 gaps were within 0.1 eV of VASP's. Its effect on the slabs is untested.", "warnings": ["Nothing tests how far the two crystals would react in time, or whether this interface could be grown. Other faces, endings or oxygen contents can give very different values."], "caution": "Some of these results are doubtful; see the notes after them.", "substrate": {"formula": "ZrO2", "space_group": "Pca2_1", "lattice_lengths_A": [5.272, 5.064, 5.085], "face": "(100)", "cells_in_the_ending": 1, "outer_planes_before_relaxing": "O, O at 0.5 Å, Zr at 1.1 Å, Zr at 1.4 Å (the cut goes through a plane of O₂, and leaves it partly filled, with O)", "on_the_relaxed_bare_face": "each element's outermost atom lies at a depth of 0.0 Å for O and 0.9 Å for Zr", "hse06_gap_eV": 5.5, "r2scan_rvv10_gap_without_spin_orbit_coupling_eV": 4.39, "spin_orbit_coupling_included": true, "bare_ionisation_energy_eV": 8.54, "bare_electron_affinity_eV": 3.04}, "film": {"formula": "BeS", "space_group": "F-43m", "lattice_lengths_A": [4.865, 4.865, 4.865], "face": "(110)", "cells_in_the_ending": 1, "outer_planes_before_relaxing": "BeS, BeS at 1.7 Å", "on_the_relaxed_bare_face": "each element's outermost atom lies at a depth of 0.0 Å for S and 0.5 Å for Be", "note": "The lattice lengths are the unstrained crystal's, and the bare levels the strained film's.", "hse06_gap_eV": 4.08, "r2scan_rvv10_gap_without_spin_orbit_coupling_eV": 3.53, "spin_orbit_coupling_included": false, "bare_ionisation_energy_eV": 7.25, "bare_electron_affinity_eV": 3.17}, "fit": "3 cells of BeS(110) on 2 of ZrO₂(100), with [001] along [010], in 51.5 Å² and 150 atoms; the film is strained by +4.1% and −1.4% in the plane and −0.9% along its normal", "values": {"valence_offset_eV": 1.86, "conduction_offset_eV": 0.44, "work_of_separation_J_per_m2": 0.76, "shortest_distance_across_A": 1.6, "interface_dipole_eV": 0.56, "alignment": "staggered (type II), with the lower conduction edge in ZrO₂ and the higher valence edge in BeS"}, "standard_errors": {}, "definitions": {"valence_offset_eV": "The film's valence edge less the substrate's.", "conduction_offset_eV": "The film's conduction edge less the substrate's.", "work_of_separation_J_per_m2": "The energy to part the interface into two relaxed slabs, with the film still strained.", "shortest_distance_across_A": "The shortest distance between an atom of the substrate and one of the film.", "interface_dipole_eV": "How far joining raises the film's levels against the substrate's, from where a common vacuum level puts them."}, "search": ["the learned potential PET-MAD, with D3's dispersion, relaxed 32 placings, and has a work of separation of 0.82 J/m² for this one", "ZrO₂ ends, before relaxing and in one cell of its face, in O, O at 0.5 Å, Zr at 1.1 Å, Zr at 1.4 Å (the cut goes through a plane of O₂, and leaves it partly filled, with O)", "BeS ends, before relaxing and in one cell of its face, in BeS, BeS at 1.7 Å"], "other_endings": [], "bonding": "shortest distance across 1.60 Å (Be–O, the film's atom first); contacts within 1.17 times their covalent radii and 0.7 Å of both atoms' shortest: Be–O 3.9 per nm² at 1.60–1.62 Å, S–Zr 3.9 per nm² at 2.69–2.72 Å", "structure": {"cell_A": [[5.064, 0.0, 0.0], [0.0, 10.171, 0.0], [0.0, 0.0, 50.4]], "symbols": "O O Zr Zr O O O O Zr Zr O O O O Zr Zr O O O O Zr Zr O O O O Zr Zr O O O O Zr Zr O O O O Zr Zr O O O O Zr Zr O O O O Zr Zr O O O O Zr Zr O O O O Zr Zr O O O O Zr Zr O O O O Zr Zr O O O O Zr Zr O O Be S Be S Be S Be S Be S Be S Be S Be S Be S Be S Be S Be S Be S Be S Be S Be S Be S Be S Be S Be S Be S Be S Be S Be S Be S Be S Be S Be S Be S Be S Be S Be S Be S", "substrate_atoms": 84, "positions_from_the_learned_potential_A": [[0.03, 3.84, 6.85], [2.51, 1.14, 7.03], [1.22, 2.55, 7.8], [3.83, 10.12, 7.96], [2.74, 3.48, 8.65], [0.1, 1.27, 8.91], [0.11, 3.8, 9.45], [2.77, 0.86, 9.78], [3.85, 2.54, 10.4], [1.19, 10.15, 10.68], [2.21, 3.31, 11.28], [4.89, 1.26, 11.7], [4.88, 3.8, 12.02], [2.17, 0.71, 12.49], [1.18, 2.55, 13.03], [3.88, 0.01, 13.35], [2.89, 3.25, 13.89], [0.19, 1.27, 14.41], [0.19, 3.81, 14.6], [2.89, 0.71, 15.13], [3.88, 2.55, 15.66], [1.18, 0.01, 15.99], [2.17, 3.25, 16.52], [4.87, 1.27, 17.05], [4.87, 3.81, 17.23], [2.17, 0.71, 17.76], [1.18, 2.55, 18.3], [3.88, 0.01, 18.62], [2.89, 3.25, 19.16], [0.17, 1.28, 19.66], [0.16, 3.83, 19.93], [2.84, 0.78, 20.36], [3.86, 2.53, 20.95], [1.19, 0.03, 21.25], [2.23, 3.45, 21.72], [5.0, 1.31, 22.25], [4.85, 3.9, 22.65], [2.47, 1.07, 22.95], [1.28, 2.63, 23.47], [3.86, 0.17, 24.0], [2.35, 3.93, 24.38], [0.18, 1.68, 24.88], [0.03, 8.92, 6.85], [2.51, 6.23, 7.03], [1.22, 7.64, 7.8], [3.83, 5.04, 7.96], [2.74, 8.57, 8.65], [0.1, 6.35, 8.91], [0.11, 8.89, 9.45], [2.77, 5.95, 9.78], [3.85, 7.63, 10.4], [1.19, 5.06, 10.68], [2.21, 8.4, 11.28], [4.89, 6.35, 11.7], [4.88, 8.89, 12.02], [2.17, 5.79, 12.49], [1.18, 7.64, 13.03], [3.88, 5.09, 13.35], [2.89, 8.34, 13.89], [0.19, 6.36, 14.41], [0.19, 8.9, 14.6], [2.89, 5.79, 15.13], [3.88, 7.64, 15.66], [1.18, 5.09, 15.99], [2.17, 8.34, 16.52], [4.87, 6.36, 17.05], [4.87, 8.9, 17.23], [2.17, 5.79, 17.76], [1.18, 7.64, 18.3], [3.88, 5.09, 18.62], [2.89, 8.34, 19.16], [0.18, 6.36, 19.66], [0.14, 8.9, 20.02], [2.87, 5.87, 20.36], [3.83, 7.59, 21.03], [1.18, 5.15, 21.2], [2.25, 8.54, 21.84], [0.06, 6.46, 22.27], [4.92, 8.98, 22.91], [2.62, 6.24, 22.94], [1.34, 7.65, 23.65], [3.92, 5.13, 23.97], [2.41, 9.03, 24.51], [0.47, 6.18, 24.91], [4.77, 2.29, 43.06], [3.8, 3.99, 43.55], [2.58, 3.99, 41.84], [1.32, 2.3, 41.79], [0.05, 2.3, 40.08], [3.84, 3.99, 40.1], [2.58, 3.99, 38.4], [1.32, 2.3, 38.4], [0.05, 2.3, 36.7], [3.85, 3.99, 36.7], [2.58, 3.99, 34.99], [1.32, 2.3, 34.99], [0.05, 2.3, 33.29], [3.85, 3.99, 33.29], [2.58, 3.99, 31.59], [1.32, 2.3, 31.59], [0.07, 2.32, 29.84], [3.84, 3.99, 29.86], [2.64, 4.01, 28.07], [1.32, 2.31, 28.1], [4.98, 2.16, 26.36], [4.1, 4.08, 26.51], [4.77, 5.69, 43.06], [3.8, 7.38, 43.55], [2.58, 7.38, 41.84], [1.32, 5.69, 41.79], [0.05, 5.69, 40.08], [3.84, 7.38, 40.1], [2.58, 7.38, 38.4], [1.32, 5.69, 38.4], [0.05, 5.69, 36.7], [3.85, 7.38, 36.7], [2.58, 7.38, 34.99], [1.32, 5.69, 34.99], [0.05, 5.69, 33.29], [3.85, 7.38, 33.29], [2.58, 7.38, 31.59], [1.32, 5.69, 31.59], [0.07, 5.67, 29.86], [3.86, 7.37, 29.94], [2.57, 7.37, 28.27], [1.37, 5.7, 28.17], [0.13, 5.88, 26.45], [3.73, 7.37, 26.6], [4.77, 9.08, 43.06], [3.8, 0.6, 43.55], [2.58, 0.6, 41.84], [1.32, 9.08, 41.79], [0.05, 9.08, 40.08], [3.84, 0.6, 40.1], [2.58, 0.6, 38.4], [1.32, 9.08, 38.4], [0.05, 9.08, 36.7], [3.85, 0.6, 36.7], [2.58, 0.6, 34.99], [1.32, 9.08, 34.99], [0.05, 9.08, 33.29], [3.85, 0.6, 33.29], [2.58, 0.6, 31.59], [1.32, 9.08, 31.59], [0.01, 9.08, 29.96], [3.84, 0.62, 29.92], [2.45, 0.61, 28.29], [1.27, 9.05, 28.28], [4.7, 9.02, 27.08], [3.71, 0.55, 26.68]], "relaxed_positions_A": [[0.03, 3.84, 6.85], [2.51, 1.14, 7.03], [1.22, 2.55, 7.8], [3.83, 10.12, 7.96], [2.74, 3.48, 8.65], [0.1, 1.27, 8.91], [0.11, 3.8, 9.45], [2.77, 0.86, 9.78], [3.85, 2.54, 10.4], [1.19, 10.15, 10.68], [2.21, 3.31, 11.28], [4.89, 1.26, 11.7], [4.88, 3.8, 12.02], [2.17, 0.71, 12.49], [1.18, 2.55, 13.03], [3.88, 0.01, 13.35], [2.89, 3.25, 13.89], [0.19, 1.27, 14.41], [0.19, 3.81, 14.6], [2.89, 0.71, 15.13], [3.88, 2.55, 15.66], [1.18, 0.01, 15.99], [2.17, 3.25, 16.52], [4.87, 1.27, 17.05], [4.87, 3.81, 17.23], [2.17, 0.71, 17.76], [1.18, 2.55, 18.3], [3.88, 0.01, 18.62], [2.89, 3.25, 19.16], [0.18, 1.28, 19.64], [0.16, 3.83, 19.92], [2.85, 0.78, 20.35], [3.86, 2.52, 20.97], [1.21, 0.02, 21.24], [2.22, 3.43, 21.7], [5.04, 1.3, 22.24], [4.84, 3.88, 22.65], [2.52, 1.11, 22.92], [1.29, 2.63, 23.48], [3.88, 0.17, 24.0], [2.33, 3.97, 24.35], [0.2, 1.67, 24.88], [0.03, 8.92, 6.85], [2.51, 6.23, 7.03], [1.22, 7.64, 7.8], [3.83, 5.04, 7.96], [2.74, 8.57, 8.65], [0.1, 6.35, 8.91], [0.11, 8.89, 9.45], [2.77, 5.95, 9.78], [3.85, 7.63, 10.4], [1.19, 5.06, 10.68], [2.21, 8.4, 11.28], [4.89, 6.35, 11.7], [4.88, 8.89, 12.02], [2.17, 5.79, 12.49], [1.18, 7.64, 13.03], [3.88, 5.09, 13.35], [2.89, 8.34, 13.89], [0.19, 6.36, 14.41], [0.19, 8.9, 14.6], [2.89, 5.79, 15.13], [3.88, 7.64, 15.66], [1.18, 5.09, 15.99], [2.17, 8.34, 16.52], [4.87, 6.36, 17.05], [4.87, 8.9, 17.23], [2.17, 5.79, 17.76], [1.18, 7.64, 18.3], [3.88, 5.09, 18.62], [2.89, 8.34, 19.16], [0.19, 6.36, 19.65], [0.14, 8.91, 20.01], [2.89, 5.87, 20.37], [3.85, 7.58, 21.06], [1.2, 5.13, 21.18], [2.25, 8.53, 21.82], [0.1, 6.45, 22.26], [4.91, 8.95, 22.91], [2.68, 6.28, 22.95], [1.35, 7.64, 23.67], [3.93, 5.13, 23.99], [2.38, 9.08, 24.48], [0.48, 6.19, 24.91], [4.75, 2.3, 43.08], [3.78, 3.99, 43.57], [2.56, 4.0, 41.86], [1.3, 2.3, 41.82], [0.02, 2.3, 40.1], [3.82, 4.0, 40.13], [2.56, 4.0, 38.43], [1.3, 2.3, 38.43], [0.03, 2.3, 36.72], [3.83, 4.0, 36.72], [2.56, 4.0, 35.02], [1.3, 2.3, 35.02], [0.03, 2.3, 33.31], [3.83, 4.0, 33.31], [2.56, 4.0, 31.61], [1.3, 2.3, 31.61], [0.05, 2.33, 29.86], [3.83, 4.0, 29.87], [2.63, 4.02, 28.09], [1.31, 2.32, 28.1], [5.0, 2.15, 26.37], [4.1, 4.08, 26.5], [4.75, 5.69, 43.08], [3.78, 7.38, 43.57], [2.56, 7.39, 41.86], [1.3, 5.69, 41.82], [0.02, 5.69, 40.1], [3.82, 7.39, 40.13], [2.56, 7.39, 38.43], [1.3, 5.69, 38.43], [0.03, 5.69, 36.72], [3.83, 7.39, 36.72], [2.56, 7.39, 35.02], [1.3, 5.69, 35.02], [0.03, 5.69, 33.31], [3.83, 7.39, 33.31], [2.56, 7.39, 31.61], [1.3, 5.69, 31.61], [0.05, 5.67, 29.88], [3.84, 7.38, 29.95], [2.56, 7.37, 28.28], [1.36, 5.7, 28.18], [0.13, 5.89, 26.46], [3.72, 7.38, 26.58], [4.75, 9.08, 43.08], [3.78, 0.6, 43.57], [2.56, 0.61, 41.86], [1.3, 9.08, 41.82], [0.02, 9.08, 40.1], [3.82, 0.61, 40.13], [2.56, 0.61, 38.43], [1.3, 9.08, 38.43], [0.03, 9.08, 36.72], [3.83, 0.61, 36.72], [2.56, 0.61, 35.02], [1.3, 9.08, 35.02], [0.03, 9.08, 33.31], [3.83, 0.61, 33.31], [2.56, 0.61, 31.61], [1.3, 9.08, 31.61], [-0.01, 9.08, 29.98], [3.81, 0.62, 29.93], [2.44, 0.61, 28.3], [1.26, 9.06, 28.29], [4.69, 9.02, 27.09], [3.69, 0.54, 26.66]], "largest_force_eV_per_A": 0.051}, "notes_on_the_results": {"warnings": ["ZrO₂'s bare levels, and so the dipole, are those of its partly filled plane, and may be far from a real surface's. So may the line-up, where the crystals hardly bond."]}, "run_times": ["structure search with the learned potential PET-MAD and D3 (150 atoms): 288 s on 16 vCPUs (Intel Xeon).", "r²SCAN+rVV10 potentials and edges of a bulk crystal in our DFT code, 2 runs (2 to 12 atoms): 4 to 8 s each on 16 vCPUs (AMD EPYC, Intel Xeon).", "HSE06 band edges of a bulk crystal in our DFT code, 2 runs (2 to 12 atoms): 6 to 8 s each on 16 vCPUs (AMD EPYC).", "r²SCAN+rVV10 relaxation of a slab in our DFT code, 3 runs (66 to 150 atoms): 37 to 339 s each on 16 vCPUs (AMD EPYC, Intel Xeon).", "r²SCAN+rVV10 single point of a slab in our DFT code, 3 runs (66 to 150 atoms): 13 to 56 s each on 16 vCPUs (AMD EPYC)."]}